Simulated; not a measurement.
{"series": "Vacancies, alone or with a guest, diffusing along the coincidence interface of tetragonal MoSi2(110) with β-Si3N4(0001)", "what_changes": "the moving element", "about": "These values are gathered from the members' own records, and the series may have further members that aren't given here. A pair of members is compared in the methods that have both. The methods disagree on it if two put it in opposite orders, each by more than any stated margin, and it's otherwise too close to tell if one is within that margin. Signs are counted likewise. A percentage is null where the mean size is within the margin. Agreement between methods doesn't show that they're right.", "quantities": [{"quantity": "migration barrier in the easiest direction, in eV", "methods_and_checks": ["r²SCAN forms and saddles in the DFT code, from a learned potential's search, with the other methods as single points on those structures, scaled to their own lattices. They're at 0 K, with one defect in a small periodic cell. Each migration barrier counts from the lowest state in its own cell, so an interface that binds the mover can have a higher one than the crystal and still carry more. A migration barrier leaves out the cost of forming the defect. Antisites weren't sought beside a guest, while one of the host's own defects stands for any small group that was found with that atom less or more. Guests weren't tried inside the liner or cap. This sort missed its lab check, of activation energies along wires' interfaces. Differences between liners or caps were off by 0.39 eV, or 128% of their measured size. Real liners and caps are often amorphous, and ours are crystals."], "members": [{"member": "B in place of Si, with one Si vacancy", "r²SCAN": 2.2, "PBEsol": 1.97, "RPBE": 1.96}, {"member": "C in place of Si, with one Si vacancy", "note": "For C in place of Si, with one Si vacancy, at the interface: the final single point at its highest point along [-111] is magnetic, which lowers it by 0.05 eV in r²SCAN, and it wasn't relaxed in that state. For C in place of Si, with one Si vacancy, at the interface: its highest hop along [-111] moves 3 atoms at once, by 6.0 Å in all, in a cell only 7.8 Å wide, so its barrier may depend on that width.", "r²SCAN": 2.43, "PBEsol": 2.29, "RPBE": 2.28}, {"member": "Al in place of Si, with one Si vacancy", "r²SCAN": 2.44, "PBEsol": 2.11, "RPBE": 2.08}, {"member": "the Si vacancy", "note": "For the Si vacancy, at the interface: at its highest point in either direction the two sides have sheared by 0.5 Å, which one defect couldn't do to a wide interface, so that barrier may depend on the cell's width.", "r²SCAN": 1.3, "PBEsol": 1.05, "RPBE": 1.16}, {"member": "P in place of Si, with one Si vacancy", "r²SCAN": 1.93, "PBEsol": 1.96, "RPBE": 1.83}, {"member": "S in place of Si, with one Si vacancy", "r²SCAN": 2.75, "PBEsol": 2.47, "RPBE": 2.51}, {"member": "Cl in place of Si, with one Si vacancy", "r²SCAN": 3.13, "PBEsol": 2.97, "RPBE": 2.79}, {"member": "Cu in place of Si, with one Si vacancy", "note": "At the interface its lowest form is Cu on Mo, Mo on Si and an empty site of Si, which in r²SCAN is 0.59 eV under the lowest listed one with no antisite. For Cu in place of Si, with one Si vacancy, at the interface: its lowest form has an atom on another element's site, and might come apart. Such forms weren't sought systematically, so other cells may have one that was missed. In r²SCAN, at the relaxations' settings, it lies 0.56 eV under the lowest relaxed form with none, from which its barriers would be that much lower. For Cu in place of Si, with one Si vacancy, at the interface: its route along the normal to [-111] passes a form with an atom on another element's site, and such routes weren't sought systematically.", "r²SCAN": 2.84, "PBEsol": 2.67, "RPBE": 2.67}, {"member": "As in place of Si, with one Si vacancy", "r²SCAN": 2.07, "PBEsol": 1.87, "RPBE": 1.95}, {"member": "the Mo vacancy", "note": "At the interface its lowest form is Si on Mo and an empty site of Si, which in r²SCAN is 0.24 eV under the lowest listed one with no antisite. For the Mo vacancy, at the interface: at its highest point in either direction the two sides have sheared by 0.4 Å, which one defect couldn't do to a wide interface, so that barrier may depend on the cell's width.", "r²SCAN": 3.28, "PBEsol": 3.33, "RPBE": 3.18}, {"member": "Sb in place of Si, with one Si vacancy", "note": "For Sb in place of Si, with one Si vacancy, at the interface: in this narrow cell it can travel through its periodic image, by a closed row of displaced atoms or by leaving a part of itself behind, which is no lone defect's route. Such forms, and the hops whose proposed paths do so, were set aside. For Sb in place of Si, with one Si vacancy, at the interface: at its highest point in either direction the two sides have sheared by 0.4 Å, which one defect couldn't do to a wide interface, so that barrier may depend on the cell's width.", "r²SCAN": 2.14, "PBEsol": 1.69, "RPBE": 1.84}], "agreement": {"margin": 0.05, "all methods": {"on_each_member's_sign": {"agree": 11, "disagree": 0}, "on_each_pair's_order": {"agree": 49, "disagree": 3, "too_close_to_tell": 3}}, "PBEsol against r²SCAN": {"on_each_member's_sign": {"agree": 11, "disagree": 0}, "on_each_pair's_order": {"agree": 50, "disagree": 3, "too_close_to_tell": 2}, "mean_difference": -0.194, "mean_absolute_difference_as_percent_of_the_mean_size": 8.6, "mean_absolute_difference_in_changes_between_members_as_percent_of_their_mean_size": 24.9}, "RPBE against r²SCAN": {"on_each_member's_sign": {"agree": 11, "disagree": 0}, "on_each_pair's_order": {"agree": 51, "disagree": 1, "too_close_to_tell": 3}, "mean_difference": -0.205, "mean_absolute_difference_as_percent_of_the_mean_size": 8.5, "mean_absolute_difference_in_changes_between_members_as_percent_of_their_mean_size": 16.7}}}, {"quantity": "segregation energy of the lowest state, in eV (negative where it's bound)", "methods_and_checks": ["r²SCAN forms and saddles in the DFT code, from a learned potential's search, with the other methods as single points on those structures, scaled to their own lattices. They're at 0 K, with one defect in a small periodic cell. Each migration barrier counts from the lowest state in its own cell, so an interface that binds the mover can have a higher one than the crystal and still carry more. A migration barrier leaves out the cost of forming the defect. Antisites weren't sought beside a guest, while one of the host's own defects stands for any small group that was found with that atom less or more. Guests weren't tried inside the liner or cap. This sort missed its lab check, of activation energies along wires' interfaces. Differences between liners or caps were off by 0.39 eV, or 128% of their measured size. Real liners and caps are often amorphous, and ours are crystals. The perfect crystal's energy, from which a segregation energy counts, is corrected to a cell of 432 sites, by a method's own change there, or else by that of r²SCAN (or RPBE, for RPBE+D4). In MoSi2 and WSi2 a defect's energy can converge slowly with the cell's size. So a weak binding's sign may differ at a lower coverage. "], "members": [{"member": "B in place of Si, with one Si vacancy", "r²SCAN": -1.73, "PBEsol": -1.3, "RPBE": -1.42}, {"member": "C in place of Si, with one Si vacancy", "note": "For C in place of Si, with one Si vacancy, at the interface: the final single point at its highest point along [-111] is magnetic, which lowers it by 0.05 eV in r²SCAN, and it wasn't relaxed in that state. For C in place of Si, with one Si vacancy, at the interface: its highest hop along [-111] moves 3 atoms at once, by 6.0 Å in all, in a cell only 7.8 Å wide, so its barrier may depend on that width.", "r²SCAN": -1.95, "PBEsol": -1.35, "RPBE": -1.67}, {"member": "Al in place of Si, with one Si vacancy", "r²SCAN": -0.51, "PBEsol": -0.27, "RPBE": -0.29}, {"member": "the Si vacancy", "note": "For the Si vacancy, at the interface: at its highest point in either direction the two sides have sheared by 0.5 Å, which one defect couldn't do to a wide interface, so that barrier may depend on the cell's width.", "r²SCAN": -0.27, "PBEsol": -0.07, "RPBE": -0.11}, {"member": "P in place of Si, with one Si vacancy", "r²SCAN": -0.52, "PBEsol": -0.43, "RPBE": -0.51}, {"member": "S in place of Si, with one Si vacancy", "r²SCAN": -1.69, "PBEsol": -1.34, "RPBE": -1.52}, {"member": "Cl in place of Si, with one Si vacancy", "r²SCAN": -2.43, "PBEsol": -2.06, "RPBE": -2.14}, {"member": "Cu in place of Si, with one Si vacancy", "note": "At the interface its lowest form is Cu on Mo, Mo on Si and an empty site of Si, which in r²SCAN is 0.59 eV under the lowest listed one with no antisite. For Cu in place of Si, with one Si vacancy, at the interface: its lowest form has an atom on another element's site, and might come apart. Such forms weren't sought systematically, so other cells may have one that was missed. In r²SCAN, at the relaxations' settings, it lies 0.56 eV under the lowest relaxed form with none, from which its barriers would be that much lower. For Cu in place of Si, with one Si vacancy, at the interface: its route along the normal to [-111] passes a form with an atom on another element's site, and such routes weren't sought systematically.", "r²SCAN": -2.2, "PBEsol": -1.95, "RPBE": -1.85}, {"member": "As in place of Si, with one Si vacancy", "r²SCAN": -0.61, "PBEsol": -0.49, "RPBE": -0.57}, {"member": "the Mo vacancy", "note": "At the interface its lowest form is Si on Mo and an empty site of Si, which in r²SCAN is 0.24 eV under the lowest listed one with no antisite. For the Mo vacancy, at the interface: at its highest point in either direction the two sides have sheared by 0.4 Å, which one defect couldn't do to a wide interface, so that barrier may depend on the cell's width.", "r²SCAN": -2.14, "PBEsol": -1.67, "RPBE": -1.83}, {"member": "Sb in place of Si, with one Si vacancy", "note": "For Sb in place of Si, with one Si vacancy, at the interface: in this narrow cell it can travel through its periodic image, by a closed row of displaced atoms or by leaving a part of itself behind, which is no lone defect's route. Such forms, and the hops whose proposed paths do so, were set aside. For Sb in place of Si, with one Si vacancy, at the interface: at its highest point in either direction the two sides have sheared by 0.4 Å, which one defect couldn't do to a wide interface, so that barrier may depend on the cell's width.", "r²SCAN": -1.11, "PBEsol": -0.6, "RPBE": -0.89}], "agreement": {"margin": 0.05, "all methods": {"on_each_member's_sign": {"agree": 11, "disagree": 0}, "on_each_pair's_order": {"agree": 50, "disagree": 0, "too_close_to_tell": 5}}, "PBEsol against r²SCAN": {"on_each_member's_sign": {"agree": 11, "disagree": 0}, "on_each_pair's_order": {"agree": 51, "disagree": 0, "too_close_to_tell": 4}, "mean_difference": 0.33, "mean_absolute_difference_as_percent_of_the_mean_size": 23.9, "mean_absolute_difference_in_changes_between_members_as_percent_of_their_mean_size": 21.1}, "RPBE against r²SCAN": {"on_each_member's_sign": {"agree": 11, "disagree": 0}, "on_each_pair's_order": {"agree": 52, "disagree": 0, "too_close_to_tell": 3}, "mean_difference": 0.215, "mean_absolute_difference_as_percent_of_the_mean_size": 15.6, "mean_absolute_difference_in_changes_between_members_as_percent_of_their_mean_size": 13.7}}}, {"quantity": "migration barrier in the easiest direction less the perfect crystal's, in eV", "methods_and_checks": ["r²SCAN forms and saddles in the DFT code, from a learned potential's search, with the other methods as single points on those structures, scaled to their own lattices. They're at 0 K, with one defect in a small periodic cell. Each migration barrier counts from the lowest state in its own cell, so an interface that binds the mover can have a higher one than the crystal and still carry more. A migration barrier leaves out the cost of forming the defect. Antisites weren't sought beside a guest, while one of the host's own defects stands for any small group that was found with that atom less or more. Guests weren't tried inside the liner or cap. This sort missed its lab check, of activation energies along wires' interfaces. Differences between liners or caps were off by 0.39 eV, or 128% of their measured size. Real liners and caps are often amorphous, and ours are crystals."], "members": [{"member": "B in place of Si, with one Si vacancy", "r²SCAN": 1.58, "PBEsol": 1.36, "RPBE": 1.4}, {"member": "C in place of Si, with one Si vacancy", "note": "For C in place of Si, with one Si vacancy, at the interface: the final single point at its highest point along [-111] is magnetic, which lowers it by 0.05 eV in r²SCAN, and it wasn't relaxed in that state. For C in place of Si, with one Si vacancy, at the interface: its highest hop along [-111] moves 3 atoms at once, by 6.0 Å in all, in a cell only 7.8 Å wide, so its barrier may depend on that width.", "r²SCAN": 1.17, "PBEsol": 0.74, "RPBE": 0.91}, {"member": "Al in place of Si, with one Si vacancy", "r²SCAN": 1.83, "PBEsol": 1.5, "RPBE": 1.52}, {"member": "the Si vacancy", "note": "For the Si vacancy, at the interface: at its highest point in either direction the two sides have sheared by 0.5 Å, which one defect couldn't do to a wide interface, so that barrier may depend on the cell's width.", "r²SCAN": 0.72, "PBEsol": 0.47, "RPBE": 0.63}, {"member": "P in place of Si, with one Si vacancy", "r²SCAN": 1.07, "PBEsol": 1.13, "RPBE": 1.06}, {"member": "S in place of Si, with one Si vacancy", "r²SCAN": 1.6, "PBEsol": 1.35, "RPBE": 1.46}, {"member": "Cl in place of Si, with one Si vacancy", "r²SCAN": 1.61, "PBEsol": 1.56, "RPBE": 1.42}, {"member": "Cu in place of Si, with one Si vacancy", "note": "At the interface its lowest form is Cu on Mo, Mo on Si and an empty site of Si, which in r²SCAN is 0.59 eV under the lowest listed one with no antisite. For Cu in place of Si, with one Si vacancy, at the interface: its lowest form has an atom on another element's site, and might come apart. Such forms weren't sought systematically, so other cells may have one that was missed. In r²SCAN, at the relaxations' settings, it lies 0.56 eV under the lowest relaxed form with none, from which its barriers would be that much lower. For Cu in place of Si, with one Si vacancy, at the interface: its route along the normal to [-111] passes a form with an atom on another element's site, and such routes weren't sought systematically.", "r²SCAN": 2.25, "PBEsol": 2.16, "RPBE": 2.18}, {"member": "As in place of Si, with one Si vacancy", "r²SCAN": 1.16, "PBEsol": 0.96, "RPBE": 1.12}, {"member": "the Mo vacancy", "note": "At the interface its lowest form is Si on Mo and an empty site of Si, which in r²SCAN is 0.24 eV under the lowest listed one with no antisite. For the Mo vacancy, at the interface: at its highest point in either direction the two sides have sheared by 0.4 Å, which one defect couldn't do to a wide interface, so that barrier may depend on the cell's width.", "r²SCAN": -2.62, "PBEsol": -2.29, "RPBE": -2.15}, {"member": "Sb in place of Si, with one Si vacancy", "note": "For Sb in place of Si, with one Si vacancy, at the interface: in this narrow cell it can travel through its periodic image, by a closed row of displaced atoms or by leaving a part of itself behind, which is no lone defect's route. Such forms, and the hops whose proposed paths do so, were set aside. For Sb in place of Si, with one Si vacancy, at the interface: at its highest point in either direction the two sides have sheared by 0.4 Å, which one defect couldn't do to a wide interface, so that barrier may depend on the cell's width.", "r²SCAN": 1.18, "PBEsol": 0.71, "RPBE": 0.95}], "agreement": {"margin": 0.05, "all methods": {"on_each_member's_sign": {"agree": 11, "disagree": 0}, "on_each_pair's_order": {"agree": 45, "disagree": 4, "too_close_to_tell": 6}}, "PBEsol against r²SCAN": {"on_each_member's_sign": {"agree": 11, "disagree": 0}, "on_each_pair's_order": {"agree": 45, "disagree": 4, "too_close_to_tell": 6}, "mean_difference": -0.173, "mean_absolute_difference_as_percent_of_the_mean_size": 16.0, "mean_absolute_difference_in_changes_between_members_as_percent_of_their_mean_size": 22.6}, "RPBE against r²SCAN": {"on_each_member's_sign": {"agree": 11, "disagree": 0}, "on_each_pair's_order": {"agree": 47, "disagree": 2, "too_close_to_tell": 6}, "mean_difference": -0.0955, "mean_absolute_difference_as_percent_of_the_mean_size": 11.9, "mean_absolute_difference_in_changes_between_members_as_percent_of_their_mean_size": 18.3}}}, {"quantity": "activation energy of that mover's dilute flux in the easiest direction less the perfect crystal's, in eV (with the segregation energy counted)"}]}